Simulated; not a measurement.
{"reaction": "WOCl4 + PH3 → WO(PH2)Cl3 + HCl", "what": "Protolysis in the gas: the PH2 of PH3 takes the place of Cl on W, and that leaves with its H.", "about": "One reaction of two uncharged molecules in the gas. The first is a precursor for atomic layer or chemical vapour deposition, a fragment of one or the product of its earlier exchanges, and the other a co-reactant, etchant, by-product or radical that it may meet. Such reactions run where doses overlap, and are only analogues of those on a surface. The reaction was listed by rule, so the same pair may react faster in another way, and its molecules may never have been made. Each is taken as a monomer, though some, such as BH3 and many of Al's, dimerise. Formulas show which atoms are joined, and no multiple bonds.", "method": {"program": "PySCF 2.15.1, in Gaussian basis sets with density fitting. Elements beyond Kr have scalar-relativistic core potentials, and lighter ones no relativity.", "search": "The learned potential OrbMol-v2 searched each molecule's shapes, conformers and spins. It sought the path from random guesses with the bonds half made, and by drawing the free molecules together, and followed each saddle down on both sides. Isomers of one complex are taken to interconvert freely.", "structures": "The lowest few forms of each molecule and the lowest path's saddles were relaxed in ωB97X-D3(BJ), in def2-TZVP with def2-SVP on C and H. So were that path's intermediates, and the reactants' complex and the deepest one where the potential binds them by over 34 kJ/mol, in one whole spin. That functional also gave the harmonic vibrations (by finite differences), the dipoles, the Mayer bond orders and the Hirshfeld charges, whose free atoms are spherical, spin-restricted Hartree–Fock ones.", "energies": "Single points on those structures in def2-TZVPD, with no counterpoise correction. ωB97M-V is the main method, and each molecule has the spin that is lowest in it. Open shells are unrestricted, and so is a singlet saddle, pair's complex or molecule with a partly filled d shell, where ωB97X-D3(BJ) finds that lower. Those states were tested for stability only in that functional, from which the others start. The d⁰ molecules of Cr, Ru and Os were tested too, unless a doubt says otherwise, but are taken as open shells only where all four functionals prefer that by 8 kJ/mol or more, since exact exchange favours it. Other singlet molecules are restricted and untested. r²SCAN has no exact exchange, and usually puts barriers too low. Spin–orbit coupling is left out, but for the levels of free O, OH and halogen atoms, which are from separate first-order PBE0 runs in our DFT code.", "CCSD(T)": "On restricted Hartree–Fock orbitals with a frozen core, in def2-TZVPP, plus MP2's change on going to def2-QZVPP. It isn't extrapolated to a complete basis. Transition metals' outer s and p shells, and the d shells of Ga to Br and In to I, are correlated in these valence bases with no counterpoise correction, which overbinds their saddles and complexes (by up to 26 kJ/mol, or 39%, in a few tests in MP2).", "thermal_terms": "Ideal gases at 1 bar, of rigid rotors with unscaled harmonic vibrations, each in one conformer. The entropy of modes under about 100 cm⁻¹ is damped by Grimme's formula. All the methods share these terms.", "rates": "Transition-state theory from the free reactants over each saddle, with Eckart's tunnelling. That is in series with their meeting, as hard spheres 5 Å across, and with the products' parting, by detailed balance with such a meeting (or for a single product, with its falling apart at kT/h). They're forward rates, in the limit of high pressure, with any complex in a steady state. An error of 10 kJ/mol changes one eightfold at 300 °C. The shared entropies' error can be tenfold too, and isn't in the spread."}, "known_errors": ["Against measurements on small molecules, ωB97M-V missed three of our five marks. Its reaction enthalpies are off by 7 kJ/mol on average (8%) in 27 cases with no transition metal, which passed, and by 20 (24%) in 14 with one, which missed. Its 16 rates of abstraction are off threefold on average, which passed. Its 12 other rates are off twentyfold, and their changes between like cases by 106%, which missed. The worst are its only two of transition metals: Ti(NMe2)4 with NH3 is ten million times too slow, for no known reason, and Fe(CO)4 with H2, which changes spin, 20,000 times too fast. Its 20 activation energies are off by 7 kJ/mol (42%), which missed. In that order CCSD(T), which lacks that Ti case, is off by 6%, 16%, elevenfold, eightfold and 21%. Four more cases have no calculated rate. Nearly all the rates are of silanes and germanes, and none is of Mo, W, Ru, Rh or Ir, nor of an exchange between centres, a silylation, an addition to an oxo or a transfer of O.", "In 47 random cases with a rate, most of them small, a separate search from other random starts gave one over ten times higher in 1 (2%), by 300,000 times, and over ten times lower in 2.", "DFT refines only the potential's lowest saddle for a stage, unless that fails. "], "molecules": {"WOCl4": {"spin": "singlet", "reacting_bonds": ["W–Cl 2.28 Å, order 1.10"], "charges_e": ["W +0.69"], "dipole_D": 0.46, "symmetry_number": 4}, "PH3": {"spin": "singlet", "reacting_bonds": ["H–P 1.42 Å, order 0.98"], "dipole_D": 0.72, "symmetry_number": 3}, "WO(PH2)Cl3": {"spin": "singlet", "reacting_bonds": ["W–P 2.48 Å, order 1.04"], "charges_e": ["W +0.61"], "dipole_D": 0.6, "symmetry_number": 1}, "HCl": {"spin": "singlet", "reacting_bonds": ["H–Cl 1.28 Å, order 0.99"], "dipole_D": 1.26, "symmetry_number": 1}}, "reaction_enthalpy_at_298_K_kJ_mol": {"ωB97M-V": 53.4, "PW6B95-D3(BJ)": 55.2, "PBE0-D3(BJ)": 50.9, "r²SCAN-D4": 62.7, "CCSD(T)": 52.0, "range": "11.8 kJ/mol, 22% of their mean size", "signs": "agree"}, "of_which_zero_point_kJ_mol": -0.3, "reaction_entropy_at_298_K_J_mol_K": 1.4, "ωB97M-V_reaction_free_energy_at_1_bar_kJ_mol": {"100 °C": 52.8, "200 °C": 52.5, "300 °C": 52.0, "400 °C": 51.3}, "paths": [{"whole_spin": "singlet", "tries": 192, "path": "The lowest found. A lower one may exist.", "stages": [{"saddle_between": "the reactants' complex and the products' complex, by descents in DFT", "imaginary_mode_cm-1": "922i", "enthalpy_over_the_free_reactants_at_298_K_kJ_mol": {"ωB97M-V": 71.3, "PW6B95-D3(BJ)": 65.8, "PBE0-D3(BJ)": 52.1, "r²SCAN-D4": 60.7, "CCSD(T)": 68.5, "range": "19.2 kJ/mol, 30% of their mean size", "signs": "agree"}, "of_which_zero_point_kJ_mol": -0.9, "entropy_at_298_K_J_mol_K": -151.9, "parting": ["W–Cl 2.78 Å, order 0.44", "H–P 1.69 Å, order 0.46"], "forming": ["W–P 2.53 Å, order 0.82", "H–Cl 1.55 Å, order 0.47"], "charge_on_the_first_reactants_atoms_e": -0.14, "structure_Å": "W 0.00 0.00 0.00; Cl -1.34 1.81 -0.20; Cl -0.77 -0.74 2.02; Cl -2.29 -1.31 -0.87; Cl 0.55 -0.23 -2.21; O 1.47 0.58 0.53; P 0.41 -2.49 -0.17; H -1.21 -2.40 -0.66; H 0.84 -3.03 1.05; H 1.48 -2.78 -1.03"}], "lowest_complexes_found": [{"what": "the reactants' complex", "enthalpy_over_the_free_reactants_at_298_K_kJ_mol": {"ωB97M-V": -40.3, "PW6B95-D3(BJ)": -43.1, "PBE0-D3(BJ)": -46.8, "r²SCAN-D4": -38.3, "range": "8.5 kJ/mol, 20% of their mean size", "signs": "agree"}, "entropy_at_298_K_J_mol_K": -144.8, "parting": ["W–Cl 2.30 Å, order 1.06", "H–P 1.41 Å, order 0.96"], "forming": ["W–P 2.78 Å, order 0.45", "H–Cl 3.31 Å, order 0.00"], "charge_on_the_first_reactants_atoms_e": -0.19}]}], "rates": {"°C": [100, 200, 300, 400], "log10_rate_constant_cm3_per_molecule_and_s": {"ωB97M-V": [-24.1, -21.9, -20.3, -19.2], "PW6B95-D3(BJ)": [-23.3, -21.3, -19.9, -18.8], "PBE0-D3(BJ)": [-21.5, -19.8, -18.6, -17.8], "r²SCAN-D4": [-22.8, -20.8, -19.5, -18.5], "CCSD(T)": [-23.7, -21.5, -20.1, -19.0], "range": [2.6, 2.1, 1.7, 1.4]}, "ωB97M-V_log10_chance_per_collision": [-14.7, -12.5, -11.0, -10.0], "ωB97M-V_limited_at_300_°C_by": "a saddle", "ωB97M-V_tunnelling_factor_at_the_highest_saddle": [1.7, 1.4, 1.3, 1.2]}, "run_times": ["search over shapes, conformers and spins, with the learned potential OrbMol-v2, 4 runs (2 to 8 atoms): 10 to 29 s each on 4 vCPUs (AMD EPYC, Intel Xeon).", "ωB97X-D3(BJ) relaxations and vibrations, and single points in four functionals, in PySCF, 2 runs (6 to 8 atoms): 356 to 713 s each on 8 vCPUs (AMD EPYC).", "ωB97X-D3(BJ) relaxations and vibrations, and single points in four functionals, in PySCF, 2 runs (2 to 4 atoms): 8 to 21 s each on 4 vCPUs (AMD EPYC).", "search for a reaction's path, with the learned potential OrbMol-v2, 2 runs (10 atoms): 248 to 252 s each on 16 vCPUs (AMD EPYC, Intel Xeon).", "ωB97X-D3(BJ) saddle search and vibrations, and single points in four functionals, in PySCF (10 atoms): 2,174 s on 8 vCPUs (AMD EPYC).", "ωB97X-D3(BJ) relaxation of a complex, its vibrations, and single points in four functionals, in PySCF (10 atoms): 898 s on 8 vCPUs (AMD EPYC).", "CCSD(T) in a triple-zeta basis, and MP2 in that and a quadruple-zeta one, in PySCF, 2 runs (8 to 10 atoms): 2,070 to 2,916 s each on 16 vCPUs (AMD EPYC).", "CCSD(T) in a triple-zeta basis, and MP2 in that and a quadruple-zeta one, in PySCF (6 atoms): 892 s on 8 vCPUs (AMD EPYC).", "CCSD(T) in a triple-zeta basis, and MP2 in that and a quadruple-zeta one, in PySCF, 2 runs (2 to 4 atoms): 4 to 7 s each on 4 vCPUs (AMD EPYC)."]}